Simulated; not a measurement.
{"material": "Fm-3m GeTe(100) on Pm-3m Ca₃SnO(100)", "family": "junctions of semiconductors and insulators", "design": {"substrate": "Ca3SnO", "film": "GeTe Fm-3m", "fit": 1}, "method": "One abrupt interface between two stoichiometric slabs in vacuum, at 0 K, with the film strained to the substrate. Indices are on the axes of each space group's standard setting. Each crystal was relaxed beforehand in r²SCAN+rVV10 in VASP. The learned potential PET-MAD ranked its faces and endings, and with D3 chose the arrangement, and but for magnetic metals and some other magnets set the film's thinning and inner displacements and each slab's far face, which DFT holds as they are. r²SCAN+rVV10 in our DFT code (PAW, 480 eV, dipole correction) relaxed up to 6 Å on each side of the interface, and the same atoms of each slab alone, for up to three pairs of endings. The values are those of the pair with the highest work of separation less the cost of its two cuts, which is the potential's less what the bare slabs gain in DFT. Band edges are those of the unstrained bulk crystals in HSE06, plus any spin–orbit shift from r²SCAN in VASP, lined up by the atoms' potentials in each slab's middle, and followed to the interface along any field there.", "check_against_measurements": {"summary": "The valence offsets were compared with published measurements on 103 pairs, whatever face was measured, and the conduction offsets on 40, many of them derived from measured gaps. They were 0.91 and 0.93 eV off (root mean square). Half of the valence offsets were within 0.38 eV, but 19 missed by over 1 eV, and the worst by 3.9 eV. Sorted afterwards, those with a face that is said to be made neutral by a partly filled plane, or with a warning of a field, did no better than predicting no change, and those with a gap of over 6 eV were about 1.2 eV off. The work and the dipole are unchecked. About a fifth of the library was added after this comparison: most of its magnets, ordered alloys and semimetals, every crystal of over 24 atoms, and those with Pr, Nd or a noble gas.", "properties": {"valence offset": {"bar": "missed, with a mean error in a change of 0.92 eV, against a bar of 0.35 and 1.76 for predicting no change", "least_change_taken_as_resolved": "0.95 eV"}, "conduction offset": {"bar": "missed, with a mean error in a change of 0.70 eV, against a bar of 0.35 and 1.42 for predicting no change", "least_change_taken_as_resolved": "0.95 eV"}}}, "known_limit": "Our DFT code often warns that a k-mesh, which is shifted off Γ, lacks the crystal's symmetry. For 107 bulk crystals with that warning, the HSE06 gaps were within 0.1 eV of VASP's. Its effect on the slabs is untested.", "warnings": ["Spin–orbit coupling may close or invert GeTe's gap, which these edges don't allow for, so they may be out by a few tenths of an eV.", "Nothing tests how far the two crystals would react in time, or whether this interface could be grown. Other faces, endings or oxygen contents can give very different values."], "caution": "Some of these results are doubtful; see the notes after them.", "substrate": {"formula": "Ca3SnO", "space_group": "Pm-3m", "lattice_lengths_A": [4.809, 4.809, 4.809], "face": "(100)", "cells_in_the_ending": 2, "outer_planes_before_relaxing": "Ca₂O, Ca₂Sn₂ at 2.4 Å", "on_the_relaxed_bare_face": "each element's outermost atom lies at a depth of 0.0 Å for O, 0.0 Å for Ca and 2.1 Å for Sn", "hse06_gap_eV": 0.24, "r2scan_rvv10_gap_without_spin_orbit_coupling_eV": 0.12, "spin_orbit_coupling_included": true, "bare_ionisation_energy_eV": 1.55, "bare_electron_affinity_eV": 1.31}, "film": {"formula": "GeTe", "space_group": "Fm-3m", "lattice_lengths_A": [5.945, 5.945, 5.945], "face": "(100)", "cells_in_the_ending": 1, "outer_planes_before_relaxing": "GeTe, GeTe at 3.0 Å", "on_the_relaxed_bare_face": "each element's outermost atom lies at a depth of 0.0 Å for Te and 0.2 Å for Ge", "note": "The lattice lengths are the unstrained crystal's, and the bare levels the strained film's.", "hse06_gap_eV": 0.28, "r2scan_rvv10_gap_without_spin_orbit_coupling_eV": 0.12, "spin_orbit_coupling_included": true, "bare_ionisation_energy_eV": 4.39, "bare_electron_affinity_eV": 4.11}, "fit": "5 cells of GeTe(100) on 4 of Ca₃SnO(100), with [031] along [001], in 92.5 Å² and 180 atoms; the film is strained by +2.3% and +2.3% in the plane and +0.0% along its normal", "values": {"valence_offset_eV": -1.03, "conduction_offset_eV": -0.98, "work_of_separation_J_per_m2": 0.8, "shortest_distance_across_A": 1.86, "interface_dipole_eV": 1.82, "alignment": "a broken gap (type III), with the lower conduction edge in GeTe and the higher valence edge in Ca₃SnO"}, "standard_errors": {"valence_offset_eV": 0.2, "conduction_offset_eV": 0.2, "interface_dipole_eV": 0.2}, "definitions": {"valence_offset_eV": "The film's valence edge less the substrate's.", "conduction_offset_eV": "The film's conduction edge less the substrate's.", "work_of_separation_J_per_m2": "The energy to part the interface into two relaxed slabs, with the film still strained.", "shortest_distance_across_A": "The shortest distance between an atom of the substrate and one of the film.", "interface_dipole_eV": "How far joining raises the film's levels against the substrate's, from where a common vacuum level puts them.", "standard_errors": "Rough allowances for tied endings, a field in a slab, charge in r²SCAN's bands or a semimetal's gap on the k-mesh. They aren't statistical, and leave out the method's own error."}, "search": ["the learned potential PET-MAD, with D3's dispersion, relaxed 32 placings, and has a work of separation of 0.95 J/m² for this one", "Ca₃SnO(100) is made neutral by a partly filled outer plane, and ends, before relaxing and in 2 cells of its face, in Ca₂O, Ca₂Sn₂ at 2.4 Å", "GeTe ends, before relaxing and in one cell of its face, in GeTe, GeTe at 3.0 Å"], "other_endings": [], "bonding": "shortest distance across 1.86 Å (Ge–O, the film's atom first); contacts within 1.17 times their covalent radii and 0.7 Å of both atoms' shortest: Ge–O 1.1 per nm² at 1.86 Å, Ge–Ca 3.2 per nm² at 2.98–3.30 Å, Te–Ca 5.4 per nm² at 3.13–3.47 Å", "structure": {"cell_A": [[0.0, 9.618, 0.0], [-9.618, 0.0, 0.0], [0.0, 0.0, 60.48]], "symbols": "Ca Ca O Ca Sn Ca Sn Ca Ca O Ca Ca O Ca Sn Ca Sn Ca Ca O Ca Ca O Ca Sn Ca Sn Ca Ca O Ca Ca O Ca Sn Ca Sn Ca Ca O Ca Ca O Ca Sn Ca Sn Ca Ca O Ca Ca O Ca Sn Ca Sn Ca Ca O Ca Ca O Ca Sn Ca Sn Ca Ca O Ca Ca O Ca Sn Ca Sn Ca Ca O Ca Ca O Ca Sn Ca Sn Ca Ca O Ca Ca O Ca Sn Ca Sn Ca Ca O Ge Te Ge Te Ge Te Ge Te Ge Te Ge Te Ge Te Ge Te Ge Te Ge Te Ge Te Ge Te Ge Te Ge Te Ge Te Ge Te Ge Te Ge Te Ge Te Ge Te Ge Te Ge Te Ge Te Ge Te Ge Te Ge Te Ge Te Ge Te Ge Te Ge Te Ge Te Ge Te Ge Te Ge Te Ge Te Ge Te Ge Te Ge Te Ge Te Ge Te", "substrate_atoms": 100, "positions_from_the_learned_potential_A": [[-0.24, 2.4, 6.57], [-2.87, 9.61, 6.54], [-2.35, 2.41, 6.52], [-2.69, 2.4, 8.81], [-0.01, 0.0, 8.65], [-6.95, 2.4, 8.76], [-4.83, 9.62, 8.99], [-0.01, 2.41, 11.09], [-2.39, 0.0, 11.22], [-2.39, 2.4, 11.24], [-4.81, 2.41, 11.3], [-7.23, 0.0, 11.18], [-7.23, 2.4, 11.16], [-2.4, 2.4, 13.6], [0.0, 0.0, 13.6], [-7.21, 2.4, 13.6], [-4.81, 0.0, 13.6], [0.0, 2.4, 16.01], [-2.4, 0.0, 16.01], [-2.4, 2.4, 16.01], [-4.81, 2.4, 16.01], [-7.21, 0.0, 16.01], [-7.21, 2.4, 16.01], [-2.4, 2.4, 18.41], [0.0, 0.0, 18.41], [-7.21, 2.4, 18.41], [-4.81, 0.0, 18.41], [0.0, 2.4, 20.81], [-2.4, 0.0, 20.81], [-2.4, 2.4, 20.81], [-4.81, 2.4, 20.81], [-7.21, 0.0, 20.81], [-7.21, 2.4, 20.81], [-2.4, 2.4, 23.22], [0.0, 0.0, 23.22], [-7.21, 2.4, 23.22], [-4.81, 0.0, 23.22], [-9.61, 2.41, 25.58], [-2.42, 0.01, 25.67], [-2.41, 2.4, 25.65], [-4.82, 2.39, 25.8], [-7.19, 0.04, 25.68], [-7.21, 2.41, 25.58], [-2.2, 2.39, 28.15], [-0.0, 9.59, 27.87], [-7.53, 2.54, 28.3], [-4.79, 0.01, 28.15], [-5.07, 2.66, 30.55], [-7.56, 9.43, 30.3], [-7.26, 2.14, 30.57], [-0.24, 7.21, 6.57], [-2.87, 4.8, 6.54], [-2.35, 7.22, 6.52], [-2.69, 7.21, 8.81], [-0.01, 4.81, 8.65], [-6.95, 7.21, 8.76], [-4.83, 4.81, 8.99], [-0.01, 7.22, 11.09], [-2.39, 4.81, 11.22], [-2.39, 7.21, 11.24], [-4.81, 7.21, 11.3], [-7.23, 4.81, 11.18], [-7.23, 7.21, 11.16], [-2.4, 7.21, 13.6], [0.0, 4.81, 13.6], [-7.21, 7.21, 13.6], [-4.81, 4.81, 13.6], [0.0, 7.21, 16.01], [-2.4, 4.81, 16.01], [-2.4, 7.21, 16.01], [-4.81, 7.21, 16.01], [-7.21, 4.81, 16.01], [-7.21, 7.21, 16.01], [-2.4, 7.21, 18.41], [0.0, 4.81, 18.41], [-7.21, 7.21, 18.41], [-4.81, 4.81, 18.41], [0.0, 7.21, 20.81], [-2.4, 4.81, 20.81], [-2.4, 7.21, 20.81], [-4.81, 7.21, 20.81], [-7.21, 4.81, 20.81], [-7.21, 7.21, 20.81], [-2.4, 7.21, 23.22], [0.0, 4.81, 23.22], [-7.21, 7.21, 23.22], [-4.81, 4.81, 23.22], [-0.01, 7.22, 25.57], [-2.43, 4.8, 25.65], [-2.42, 7.22, 25.63], [-4.79, 7.23, 25.68], [-7.19, 4.78, 25.6], [-7.18, 7.2, 25.55], [-2.27, 7.23, 28.13], [-0.07, 4.84, 27.82], [-7.27, 7.13, 27.94], [-4.74, 4.76, 28.09], [-5.18, 6.75, 30.6], [-8.68, 5.76, 30.65], [-7.22, 7.25, 30.13], [-1.16, 3.3, 53.8], [-3.91, 3.96, 53.96], [-4.03, 4.21, 51.15], [-1.02, 3.01, 51.05], [-1.09, 3.15, 47.91], [-3.98, 4.11, 47.91], [-3.98, 4.11, 44.94], [-1.09, 3.15, 44.94], [-1.09, 3.15, 41.97], [-3.98, 4.11, 41.97], [-3.98, 4.11, 39.0], [-1.09, 3.15, 39.0], [-1.04, 3.15, 35.95], [-3.89, 3.91, 35.78], [-3.67, 4.1, 33.03], [-1.05, 2.9, 32.79], [-6.93, 5.22, 53.8], [-0.06, 5.88, 53.96], [-0.18, 6.14, 51.15], [-6.79, 4.93, 51.05], [-6.86, 5.07, 47.91], [-0.13, 6.03, 47.91], [-0.13, 6.03, 44.94], [-6.86, 5.07, 44.94], [-6.86, 5.07, 41.97], [-0.13, 6.03, 41.97], [-0.13, 6.03, 39.0], [-6.86, 5.07, 39.0], [-6.87, 5.04, 36.03], [-0.07, 5.84, 35.94], [-0.22, 6.06, 33.3], [-6.67, 4.78, 32.85], [-8.86, 9.07, 53.8], [-1.98, 0.11, 53.96], [-2.11, 0.36, 51.15], [-8.72, 8.78, 51.05], [-8.79, 8.92, 47.91], [-2.06, 0.26, 47.91], [-2.06, 0.26, 44.94], [-8.79, 8.92, 44.94], [-8.79, 8.92, 41.97], [-2.06, 0.26, 41.97], [-2.06, 0.26, 39.0], [-8.79, 8.92, 39.0], [-8.81, 9.06, 36.09], [-1.98, 0.09, 35.89], [-2.05, 0.32, 33.12], [-8.77, 8.64, 33.11], [-5.01, 1.37, 53.8], [-7.75, 2.04, 53.96], [-7.88, 2.29, 51.15], [-4.87, 1.08, 51.05], [-4.94, 1.23, 47.91], [-7.83, 2.19, 47.91], [-7.83, 2.19, 44.94], [-4.94, 1.23, 44.94], [-4.94, 1.23, 41.97], [-7.83, 2.19, 41.97], [-7.83, 2.19, 39.0], [-4.94, 1.23, 39.0], [-5.04, 1.31, 36.01], [-7.77, 2.02, 35.98], [-7.72, 2.26, 32.41], [-4.87, 0.85, 33.07], [-3.09, 7.15, 53.8], [-5.83, 7.81, 53.96], [-5.95, 8.06, 51.15], [-2.95, 6.85, 51.05], [-3.02, 7.0, 47.91], [-5.9, 7.96, 47.91], [-5.9, 7.96, 44.94], [-3.02, 7.0, 44.94], [-3.02, 7.0, 41.97], [-5.9, 7.96, 41.97], [-5.9, 7.96, 39.0], [-3.02, 7.0, 39.0], [-3.06, 7.06, 36.05], [-5.85, 7.76, 35.94], [-6.07, 7.98, 33.28], [-2.86, 6.71, 32.88]], "relaxed_positions_A": [[-0.24, 2.4, 6.57], [-2.87, 9.61, 6.54], [-2.35, 2.41, 6.52], [-2.69, 2.4, 8.81], [-0.01, 0.0, 8.65], [-6.95, 2.4, 8.76], [-4.83, 9.62, 8.99], [-0.01, 2.41, 11.09], [-2.39, 0.0, 11.22], [-2.39, 2.4, 11.24], [-4.81, 2.41, 11.3], [-7.23, 0.0, 11.18], [-7.23, 2.4, 11.16], [-2.4, 2.4, 13.6], [0.0, 0.0, 13.6], [-7.21, 2.4, 13.6], [-4.81, 0.0, 13.6], [0.0, 2.4, 16.01], [-2.4, 0.0, 16.01], [-2.4, 2.4, 16.01], [-4.81, 2.4, 16.01], [-7.21, 0.0, 16.01], [-7.21, 2.4, 16.01], [-2.4, 2.4, 18.41], [0.0, 0.0, 18.41], [-7.21, 2.4, 18.41], [-4.81, 0.0, 18.41], [0.0, 2.4, 20.81], [-2.4, 0.0, 20.81], [-2.4, 2.4, 20.81], [-4.81, 2.4, 20.81], [-7.21, 0.0, 20.81], [-7.21, 2.4, 20.81], [-2.4, 2.4, 23.22], [0.0, 0.0, 23.22], [-7.21, 2.4, 23.22], [-4.81, 0.0, 23.22], [-9.62, 2.41, 25.56], [-2.43, 0.01, 25.65], [-2.41, 2.4, 25.64], [-4.82, 2.38, 25.78], [-7.19, 0.03, 25.66], [-7.22, 2.41, 25.61], [-2.19, 2.41, 28.1], [-0.01, 9.61, 27.79], [-7.53, 2.53, 28.21], [-4.78, 0.0, 28.19], [-5.04, 2.57, 30.4], [-7.59, 9.41, 30.24], [-7.26, 2.15, 30.55], [-0.24, 7.21, 6.57], [-2.87, 4.8, 6.54], [-2.35, 7.22, 6.52], [-2.69, 7.21, 8.81], [-0.01, 4.81, 8.65], [-6.95, 7.21, 8.76], [-4.83, 4.81, 8.99], [-0.01, 7.22, 11.09], [-2.39, 4.81, 11.22], [-2.39, 7.21, 11.24], [-4.81, 7.21, 11.3], [-7.23, 4.81, 11.18], [-7.23, 7.21, 11.16], [-2.4, 7.21, 13.6], [0.0, 4.81, 13.6], [-7.21, 7.21, 13.6], [-4.81, 4.81, 13.6], [0.0, 7.21, 16.01], [-2.4, 4.81, 16.01], [-2.4, 7.21, 16.01], [-4.81, 7.21, 16.01], [-7.21, 4.81, 16.01], [-7.21, 7.21, 16.01], [-2.4, 7.21, 18.41], [0.0, 4.81, 18.41], [-7.21, 7.21, 18.41], [-4.81, 4.81, 18.41], [0.0, 7.21, 20.81], [-2.4, 4.81, 20.81], [-2.4, 7.21, 20.81], [-4.81, 7.21, 20.81], [-7.21, 4.81, 20.81], [-7.21, 7.21, 20.81], [-2.4, 7.21, 23.22], [0.0, 4.81, 23.22], [-7.21, 7.21, 23.22], [-4.81, 4.81, 23.22], [-0.01, 7.22, 25.55], [-2.44, 4.8, 25.63], [-2.42, 7.22, 25.63], [-4.79, 7.23, 25.67], [-7.19, 4.78, 25.58], [-7.18, 7.21, 25.55], [-2.27, 7.22, 28.09], [-0.05, 4.84, 27.76], [-7.29, 7.13, 27.91], [-4.76, 4.76, 28.05], [-5.15, 6.81, 30.49], [-8.59, 5.59, 30.56], [-7.24, 7.22, 30.12], [-1.12, 3.18, 53.75], [-3.87, 3.84, 53.91], [-3.99, 4.09, 51.1], [-0.98, 2.89, 51.0], [-1.06, 3.03, 47.87], [-3.94, 3.99, 47.87], [-3.94, 3.99, 44.89], [-1.06, 3.03, 44.89], [-1.06, 3.03, 41.92], [-3.94, 3.99, 41.92], [-3.94, 3.99, 38.95], [-1.06, 3.03, 38.95], [-1.03, 3.14, 35.84], [-3.89, 3.93, 35.82], [-3.68, 4.11, 32.99], [-1.04, 2.92, 32.81], [-6.89, 5.1, 53.75], [-0.02, 5.77, 53.91], [-0.14, 6.02, 51.1], [-6.75, 4.81, 51.0], [-6.83, 4.96, 47.87], [-0.09, 5.92, 47.87], [-0.09, 5.92, 44.89], [-6.83, 4.96, 44.89], [-6.83, 4.96, 41.92], [-0.09, 5.92, 41.92], [-0.09, 5.92, 38.95], [-6.83, 4.96, 38.95], [-6.86, 5.01, 35.92], [-0.07, 5.83, 35.91], [-0.23, 6.1, 33.22], [-6.64, 4.79, 32.88], [-8.82, 8.95, 53.75], [-1.94, -0.0, 53.91], [-2.07, 0.25, 51.1], [-8.68, 8.66, 51.0], [-8.75, 8.8, 47.87], [-2.02, 0.15, 47.87], [-2.02, 0.15, 44.89], [-8.75, 8.8, 44.89], [-8.75, 8.8, 41.92], [-2.02, 0.15, 41.92], [-2.02, 0.15, 38.95], [-8.75, 8.8, 38.95], [-8.84, 9.05, 36.01], [-2.0, 0.1, 35.88], [-2.03, 0.33, 33.06], [-8.82, 8.69, 33.08], [-4.97, 1.26, 53.75], [-7.72, 1.92, 53.91], [-7.84, 2.17, 51.1], [-4.83, 0.97, 51.0], [-4.9, 1.11, 47.87], [-7.79, 2.07, 47.87], [-7.79, 2.07, 44.89], [-4.9, 1.11, 44.89], [-4.9, 1.11, 41.92], [-7.79, 2.07, 41.92], [-7.79, 2.07, 38.95], [-4.9, 1.11, 38.95], [-5.02, 1.32, 35.95], [-7.79, 2.04, 35.98], [-7.65, 2.24, 32.37], [-4.9, 0.9, 33.06], [-3.05, 7.03, 53.75], [-5.79, 7.69, 53.91], [-5.91, 7.94, 51.1], [-2.91, 6.74, 51.0], [-2.98, 6.88, 47.87], [-5.86, 7.84, 47.87], [-5.86, 7.84, 44.89], [-2.98, 6.88, 44.89], [-2.98, 6.88, 41.92], [-5.86, 7.84, 41.92], [-5.86, 7.84, 38.95], [-2.98, 6.88, 38.95], [-3.07, 7.03, 35.95], [-5.85, 7.76, 35.92], [-6.07, 8.0, 33.22], [-2.89, 6.76, 32.91]], "largest_force_eV_per_A": 0.032}, "notes_on_the_results": {"warnings": ["The slab of Ca₃SnO carries a field, by which its levels are put 0.14 eV higher at the interface than in its middle. The values are less sure for that.", "Ca₃SnO's bare levels, and so the dipole, are those of its partly filled plane, and may be far from a real surface's. So may the line-up, where the crystals hardly bond.", "r²SCAN all but closes Ca₃SnO's gap, so its edges are less sure.", "In r²SCAN's narrower gaps the two crystals' bands overlap, so charge that passes between them may make the offsets too small.", "The joined cell has rearranged, moving an atom of Ca in Ca₃SnO by 1.6 Å, and another search could end elsewhere.", "The crystals have begun to react or mix, and the values include that. These atoms have lost at least half of their shortest bonds to their own crystal, and are bonded to the other: 1 Ca of Ca₃SnO (from O to Ge)."]}, "run_times": ["structure search with the learned potential PET-MAD and D3 (180 atoms): 312 s on 16 vCPUs (AMD EPYC).", "r²SCAN+rVV10 potentials and edges of a bulk crystal in our DFT code, 2 runs (2 to 5 atoms): 3 to 4 s each on 16 vCPUs (AMD EPYC).", "HSE06 band edges of a bulk crystal in our DFT code, 2 runs (2 to 5 atoms): 5 to 8 s each on 16 vCPUs (AMD EPYC).", "r²SCAN+rVV10 relaxation of a slab in our DFT code, 3 runs (80 to 180 atoms): 82 to 1,414 s each on 16 vCPUs (AMD EPYC, Intel Xeon).", "r²SCAN+rVV10 single point of a slab in our DFT code, 3 runs (80 to 180 atoms): 46 to 393 s each on 16 vCPUs (AMD EPYC, Intel Xeon)."]}